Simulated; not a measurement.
{"series": "Mo clusters on β-Si₃N₄(10-10) with 4.5 NH₂ and 4.5 NH per nm²", "what_changes": "the number of atoms", "about": "These values are gathered from the members' own records, and the series may have further members that aren't given here. A pair of members is compared in the methods that have both. The methods disagree on it if two put it in opposite orders, each by more than any stated margin, and it's otherwise too close to tell if one is within that margin. Signs are counted likewise. A percentage is null where the mean size is within the margin. Agreement between methods doesn't show that they're right.", "quantities": [{"quantity": "heaped less flat, for the whole cluster (positive if flat is lower), in eV", "methods_and_checks": ["Slab DFT in our DFT code, on the lowest flat and heaped clusters that a search with learned potentials and DFT found. Each semilocal method relaxed those, and any hybrid's or VASP's values are single points. A positive binding is a gain. One that breaks or much stretches a bond of the slab counts as reacted, and is used only where no other was found, or where most clusters react. A cluster is heaped if an atom sits on top of others, or stands over 1.2 Å above one and clearly further from the slab, so an upright one counts. Any other is called flat, and can be tilted, puckered or even three-dimensional. Either may be a saddle. This method missed our own marks against measurements. In r²SCAN+rVV10, dimers' binding on metals had a median error of 47% (0.09 eV; always guessing the measured median gives 34%), too strong in 6 of 14, with the right sign in 10 of 11 changes over 0.1 eV. Lone atoms' binding, nearly all on metals, had a median error of 26% (0.53 eV; always guessing the measured median gives 15%), too strong in 21 of 26, with the right sign in 48 of 62 changes over 0.1 eV. Whether the flat cluster of six is the lower gave the observed wetting in 50 of 59 pairs, and wrongly said 'wets' in 9 and 'does not wet' in 0, while guessing that metals alone are wetted gets 50. No nitride, silica or passivated face was among these. The search can miss a form's lowest cluster, and the slab, its mesh or a sheet's cell can be too small. A search of twice the effort from another seed, on 25 random pairs whose surface mostly stays intact, ended over 0.1 eV lower for 8 of 129 structures and as much higher for 1 (by at most 1.2 eV, or 11% of that one's binding against free atoms). It found 6 forms that the first hadn't, and missed 3. With a denser mesh (and a metal one layer thicker) or a wider sheet, the binding per atom of 12 clusters of four against free atoms moved by at most 0.09 eV (2%). Heaped less flat moved by at most 0.11 eV (10% of its mean size), but for one case whose new search missed the lowest heap, by 2.0 eV."], "members": [{"member": "2 atoms", "note": "Its flat form's atoms differ in height by 1.4 Å, so that form isn't a level layer. Its own record lists doubts.", "r²SCAN+rVV10": -0.08, "PBEsol": -0.05, "rev-vdW-DF2": -0.14, "HSE06+D3(BJ)": -0.16}, {"member": "3 atoms", "note": "Its flat form's atoms differ in height by 1.2 Å, so that form isn't a level layer. A reacted structure lies 1.5 eV lower in r²SCAN+rVV10. Its own record lists doubts.", "r²SCAN+rVV10": -0.39, "rev-vdW-DF2": -0.55}, {"member": "4 atoms", "note": "A reacted structure lies 0.8 eV lower in r²SCAN+rVV10. Its own record lists doubts.", "r²SCAN+rVV10": -0.19, "PBEsol": -0.53, "rev-vdW-DF2": -0.53, "HSE06+D3(BJ)": -0.03}, {"member": "5 atoms", "note": "Its flat form's atoms differ in height by 1.2 Å, so that form isn't a level layer. Its own record lists doubts.", "r²SCAN+rVV10": -1.81, "PBEsol": -1.82, "rev-vdW-DF2": -1.78}], "agreement": {"margin": 0.05, "all methods": {"on_each_member's_sign": {"agree": 2, "disagree": 0, "too_close_to_tell": 2}, "on_each_pair's_order": {"agree": 4, "disagree": 1, "too_close_to_tell": 1}}, "rev-vdW-DF2 against r²SCAN+rVV10": {"on_each_member's_sign": {"agree": 4, "disagree": 0}, "on_each_pair's_order": {"agree": 5, "disagree": 0, "too_close_to_tell": 1}, "mean_difference": -0.133, "mean_absolute_difference_as_percent_of_the_mean_size": 23.9, "mean_absolute_difference_in_changes_between_members_as_percent_of_their_mean_size": 22.4}, "PBEsol against r²SCAN+rVV10": {"on_each_member's_sign": {"agree": 2, "disagree": 0, "too_close_to_tell": 1}, "on_each_pair's_order": {"agree": 3, "disagree": 0}, "mean_difference": -0.107, "mean_absolute_difference_as_percent_of_the_mean_size": 18.3, "mean_absolute_difference_in_changes_between_members_as_percent_of_their_mean_size": 21.4}, "HSE06+D3(BJ) against r²SCAN+rVV10": {"on_each_member's_sign": {"agree": 1, "disagree": 0, "too_close_to_tell": 1}, "on_each_pair's_order": {"agree": 0, "disagree": 1}, "mean_difference": 0.04, "mean_absolute_difference_as_percent_of_the_mean_size": 88.9, "mean_absolute_difference_in_changes_between_members_as_percent_of_their_mean_size": 218.2}}}, {"quantity": "binding of the last atom, against a lone adatom, in eV", "methods_and_checks": ["Slab DFT in our DFT code, on the lowest flat and heaped clusters that a search with learned potentials and DFT found. Each semilocal method relaxed those, and any hybrid's or VASP's values are single points. A positive binding is a gain. One that breaks or much stretches a bond of the slab counts as reacted, and is used only where no other was found, or where most clusters react. A cluster is heaped if an atom sits on top of others, or stands over 1.2 Å above one and clearly further from the slab, so an upright one counts. Any other is called flat, and can be tilted, puckered or even three-dimensional. Either may be a saddle. This method missed our own marks against measurements. In r²SCAN+rVV10, dimers' binding on metals had a median error of 47% (0.09 eV; always guessing the measured median gives 34%), too strong in 6 of 14, with the right sign in 10 of 11 changes over 0.1 eV. Lone atoms' binding, nearly all on metals, had a median error of 26% (0.53 eV; always guessing the measured median gives 15%), too strong in 21 of 26, with the right sign in 48 of 62 changes over 0.1 eV. Whether the flat cluster of six is the lower gave the observed wetting in 50 of 59 pairs, and wrongly said 'wets' in 9 and 'does not wet' in 0, while guessing that metals alone are wetted gets 50. No nitride, silica or passivated face was among these. The search can miss a form's lowest cluster, and the slab, its mesh or a sheet's cell can be too small. A search of twice the effort from another seed, on 25 random pairs whose surface mostly stays intact, ended over 0.1 eV lower for 8 of 129 structures and as much higher for 1 (by at most 1.2 eV, or 11% of that one's binding against free atoms). It found 6 forms that the first hadn't, and missed 3. With a denser mesh (and a metal one layer thicker) or a wider sheet, the binding per atom of 12 clusters of four against free atoms moved by at most 0.09 eV (2%). Heaped less flat moved by at most 0.11 eV (10% of its mean size), but for one case whose new search missed the lowest heap, by 2.0 eV."], "members": [{"member": "2 atoms", "note": "Its flat form's atoms differ in height by 1.4 Å, so that form isn't a level layer. Its own record lists doubts.", "r²SCAN+rVV10": 2.85, "PBEsol": 5.0, "rev-vdW-DF2": 4.7, "HSE06+D3(BJ)": 2.74}, {"member": "3 atoms", "note": "Its flat form's atoms differ in height by 1.2 Å, so that form isn't a level layer. A reacted structure lies 1.5 eV lower in r²SCAN+rVV10. Its own record lists doubts.", "r²SCAN+rVV10": 2.17, "PBEsol": 3.43, "rev-vdW-DF2": 3.1}, {"member": "4 atoms", "note": "A reacted structure lies 0.8 eV lower in r²SCAN+rVV10. Its own record lists doubts.", "r²SCAN+rVV10": 3.39, "PBEsol": 4.84, "rev-vdW-DF2": 4.45}, {"member": "5 atoms", "note": "Its flat form's atoms differ in height by 1.2 Å, so that form isn't a level layer. Its own record lists doubts.", "r²SCAN+rVV10": 3.49, "PBEsol": 4.54, "rev-vdW-DF2": 4.22}, {"member": "6 atoms", "note": "Its own record lists doubts.", "r²SCAN+rVV10": 3.87, "PBEsol": 5.33, "rev-vdW-DF2": 4.94}], "agreement": {"margin": 0.05, "all methods": {"on_each_member's_sign": {"agree": 5, "disagree": 0}, "on_each_pair's_order": {"agree": 7, "disagree": 3}}, "PBEsol against r²SCAN+rVV10": {"on_each_member's_sign": {"agree": 5, "disagree": 0}, "on_each_pair's_order": {"agree": 7, "disagree": 3}, "mean_difference": 1.47, "mean_absolute_difference_as_percent_of_the_mean_size": 46.7, "mean_absolute_difference_in_changes_between_members_as_percent_of_their_mean_size": 59.4}, "rev-vdW-DF2 against r²SCAN+rVV10": {"on_each_member's_sign": {"agree": 5, "disagree": 0}, "on_each_pair's_order": {"agree": 7, "disagree": 3}, "mean_difference": 1.13, "mean_absolute_difference_as_percent_of_the_mean_size": 35.8, "mean_absolute_difference_in_changes_between_members_as_percent_of_their_mean_size": 58.9}}}, {"quantity": "energy per atom over the bulk metal, in eV", "methods_and_checks": ["Slab DFT in our DFT code, on the lowest flat and heaped clusters that a search with learned potentials and DFT found. Each semilocal method relaxed those, and any hybrid's or VASP's values are single points. A positive binding is a gain. One that breaks or much stretches a bond of the slab counts as reacted, and is used only where no other was found, or where most clusters react. A cluster is heaped if an atom sits on top of others, or stands over 1.2 Å above one and clearly further from the slab, so an upright one counts. Any other is called flat, and can be tilted, puckered or even three-dimensional. Either may be a saddle. This method missed our own marks against measurements. In r²SCAN+rVV10, dimers' binding on metals had a median error of 47% (0.09 eV; always guessing the measured median gives 34%), too strong in 6 of 14, with the right sign in 10 of 11 changes over 0.1 eV. Lone atoms' binding, nearly all on metals, had a median error of 26% (0.53 eV; always guessing the measured median gives 15%), too strong in 21 of 26, with the right sign in 48 of 62 changes over 0.1 eV. Whether the flat cluster of six is the lower gave the observed wetting in 50 of 59 pairs, and wrongly said 'wets' in 9 and 'does not wet' in 0, while guessing that metals alone are wetted gets 50. No nitride, silica or passivated face was among these. The search can miss a form's lowest cluster, and the slab, its mesh or a sheet's cell can be too small. A search of twice the effort from another seed, on 25 random pairs whose surface mostly stays intact, ended over 0.1 eV lower for 8 of 129 structures and as much higher for 1 (by at most 1.2 eV, or 11% of that one's binding against free atoms). It found 6 forms that the first hadn't, and missed 3. With a denser mesh (and a metal one layer thicker) or a wider sheet, the binding per atom of 12 clusters of four against free atoms moved by at most 0.09 eV (2%). Heaped less flat moved by at most 0.11 eV (10% of its mean size), but for one case whose new search missed the lowest heap, by 2.0 eV."], "members": [{"member": "2 atoms", "note": "Its flat form's atoms differ in height by 1.4 Å, so that form isn't a level layer. Its own record lists doubts.", "r²SCAN+rVV10": 3.83, "PBEsol": 3.92, "rev-vdW-DF2": 3.68}, {"member": "3 atoms", "note": "Its flat form's atoms differ in height by 1.2 Å, so that form isn't a level layer. A reacted structure lies 1.5 eV lower in r²SCAN+rVV10. Its own record lists doubts.", "r²SCAN+rVV10": 3.58, "PBEsol": 3.62, "rev-vdW-DF2": 3.43}, {"member": "4 atoms", "note": "A reacted structure lies 0.8 eV lower in r²SCAN+rVV10. Its own record lists doubts.", "r²SCAN+rVV10": 3.15, "PBEsol": 3.11, "rev-vdW-DF2": 2.96}, {"member": "5 atoms", "note": "Its flat form's atoms differ in height by 1.2 Å, so that form isn't a level layer. Its own record lists doubts.", "r²SCAN+rVV10": 2.87, "PBEsol": 2.86, "rev-vdW-DF2": 2.73}, {"member": "6 atoms", "note": "Its own record lists doubts.", "r²SCAN+rVV10": 2.62, "PBEsol": 2.57, "rev-vdW-DF2": 2.46}], "agreement": {"margin": 0.04, "all methods": {"on_each_member's_sign": {"agree": 5, "disagree": 0}, "on_each_pair's_order": {"agree": 10, "disagree": 0}}, "PBEsol against r²SCAN+rVV10": {"on_each_member's_sign": {"agree": 5, "disagree": 0}, "on_each_pair's_order": {"agree": 10, "disagree": 0}, "mean_difference": 0.006, "mean_absolute_difference_as_percent_of_the_mean_size": 1.4, "mean_absolute_difference_in_changes_between_members_as_percent_of_their_mean_size": 11.5}, "rev-vdW-DF2 against r²SCAN+rVV10": {"on_each_member's_sign": {"agree": 5, "disagree": 0}, "on_each_pair's_order": {"agree": 10, "disagree": 0}, "mean_difference": -0.158, "mean_absolute_difference_as_percent_of_the_mean_size": 4.9, "mean_absolute_difference_in_changes_between_members_as_percent_of_their_mean_size": 3.5}}}]}